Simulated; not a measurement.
{"reaction": "Ta(NH2)3F2 + NH3 → Ta(NH2)4F + HF", "what": "Protolysis in the gas: the NH2 of NH3 takes the place of F on Ta, and that leaves with its H.", "about": "One reaction of two uncharged molecules in the gas. The first is a precursor for atomic layer or chemical vapour deposition, a fragment of one or the product of its earlier exchanges, and the other a co-reactant, etchant, by-product or radical that it may meet. Such reactions run where doses overlap, and are only analogues of those on a surface. The reaction was listed by rule, so the same pair may react faster in another way, and its molecules may never have been made. Each is taken as a monomer, though some, such as BH3 and many of Al's, dimerise. Formulas show which atoms are joined, and no multiple bonds.", "method": {"program": "PySCF 2.15.1, in Gaussian basis sets with density fitting. Elements beyond Kr have scalar-relativistic core potentials, and lighter ones no relativity.", "search": "The learned potential OrbMol-v2 searched each molecule's shapes, conformers and spins. It sought the path from random guesses with the bonds half made, and by drawing the free molecules together, and followed each saddle down on both sides. Isomers of one complex are taken to interconvert freely.", "structures": "The lowest few forms of each molecule and the lowest path's saddles were relaxed in ωB97X-D3(BJ), in def2-TZVP with def2-SVP on C and H. So were that path's intermediates, and the reactants' complex and the deepest one where the potential binds them by over 34 kJ/mol, in one whole spin. That functional also gave the harmonic vibrations (by finite differences), the dipoles, the Mayer bond orders and the Hirshfeld charges, whose free atoms are spherical, spin-restricted Hartree–Fock ones.", "energies": "Single points on those structures in def2-TZVPD, with no counterpoise correction. ωB97M-V is the main method, and each molecule has the spin that is lowest in it. Open shells are unrestricted, and so is a singlet saddle, pair's complex or molecule with a partly filled d shell, where ωB97X-D3(BJ) finds that lower. Those states were tested for stability only in that functional, from which the others start. The d⁰ molecules of Cr, Ru and Os were tested too, unless a doubt says otherwise, but are taken as open shells only where all four functionals prefer that by 8 kJ/mol or more, since exact exchange favours it. Other singlet molecules are restricted and untested. r²SCAN has no exact exchange, and usually puts barriers too low. Spin–orbit coupling is left out, but for the levels of free O, OH and halogen atoms, which are from separate first-order PBE0 runs in our DFT code.", "CCSD(T)": "On restricted Hartree–Fock orbitals with a frozen core, in def2-TZVPP, plus MP2's change on going to def2-QZVPP. It isn't extrapolated to a complete basis. Transition metals' outer s and p shells, and the d shells of Ga to Br and In to I, are correlated in these valence bases with no counterpoise correction, which overbinds their saddles and complexes (by up to 26 kJ/mol, or 39%, in a few tests in MP2).", "thermal_terms": "Ideal gases at 1 bar, of rigid rotors with unscaled harmonic vibrations, each in one conformer. The entropy of modes under about 100 cm⁻¹ is damped by Grimme's formula. All the methods share these terms.", "rates": "Transition-state theory from the free reactants over each saddle, with Eckart's tunnelling. That is in series with their meeting, as hard spheres 5 Å across, and with the products' parting, by detailed balance with such a meeting (or for a single product, with its falling apart at kT/h). They're forward rates, in the limit of high pressure, with any complex in a steady state. An error of 10 kJ/mol changes one eightfold at 300 °C. The shared entropies' error can be tenfold too, and isn't in the spread."}, "known_errors": ["Against measurements on small molecules, ωB97M-V missed three of our five marks. Its reaction enthalpies are off by 7 kJ/mol on average (8%) in 27 cases with no transition metal, which passed, and by 20 (24%) in 14 with one, which missed. Its 16 rates of abstraction are off threefold on average, which passed. Its 12 other rates are off twentyfold, and their changes between like cases by 106%, which missed. The worst are its only two of transition metals: Ti(NMe2)4 with NH3 is ten million times too slow, for no known reason, and Fe(CO)4 with H2, which changes spin, 20,000 times too fast. Its 20 activation energies are off by 7 kJ/mol (42%), which missed. In that order CCSD(T), which lacks that Ti case, is off by 6%, 16%, elevenfold, eightfold and 21%. Four more cases have no calculated rate. Nearly all the rates are of silanes and germanes, and none is of Mo, W, Ru, Rh or Ir, nor of an exchange between centres, a silylation, an addition to an oxo or a transfer of O.", "In 47 random cases with a rate, most of them small, a separate search from other random starts gave one over ten times higher in 1 (2%), by 300,000 times, and over ten times lower in 2.", "DFT refines only the potential's lowest saddle for a stage, unless that fails. "], "molecules": {"Ta(NH2)3F2": {"spin": "singlet", "reacting_bonds": ["Ta–F 1.89 Å, order 1.01"], "charges_e": ["Ta +0.82"], "dipole_D": 0.0, "symmetry_number": 6}, "NH3": {"spin": "singlet", "reacting_bonds": ["H–N 1.01 Å, order 1.00"], "dipole_D": 1.7, "symmetry_number": 3}, "Ta(NH2)4F": {"spin": "singlet", "reacting_bonds": ["Ta–N 2.00 Å, order 1.20"], "charges_e": ["Ta +0.77"], "dipole_D": 2.87, "symmetry_number": 1}, "HF": {"spin": "singlet", "reacting_bonds": ["H–F 0.93 Å, order 0.97"], "dipole_D": 1.9, "symmetry_number": 1}}, "reaction_enthalpy_at_298_K_kJ_mol": {"ωB97M-V": 111.3, "PW6B95-D3(BJ)": 106.0, "PBE0-D3(BJ)": 102.4, "r²SCAN-D4": 112.0, "CCSD(T)": 102.7, "range": "9.6 kJ/mol, 9% of their mean size", "signs": "agree"}, "of_which_zero_point_kJ_mol": -0.5, "reaction_entropy_at_298_K_J_mol_K": -2.1, "ωB97M-V_reaction_free_energy_at_1_bar_kJ_mol": {"100 °C": 112.3, "200 °C": 112.7, "300 °C": 113.1, "400 °C": 113.3}, "paths": [{"whole_spin": "singlet", "tries": 176, "path": "The lowest that one search found. A lower one may exist.", "another_search": "Those tries were in two searches, and the other's path is 0.9 powers of ten slower at 300 °C in ωB97M-V.", "stages": [{"no_barrier": "On the potential the free products can fall together into the reactants' complex with no barrier. ωB97X-D3(BJ) single points at 18 places on that approach, from +1 to -164 kJ/mol over those molecules in their lowest spins, show none over 4 kJ/mol, though one between two of them wouldn't show, and that functional and basis tend to bind more than ωB97M-V does."}], "lowest_complexes_found": [{"what": "the reactants' complex", "enthalpy_over_the_free_reactants_at_298_K_kJ_mol": {"ωB97M-V": -57.8, "PW6B95-D3(BJ)": -59.9, "PBE0-D3(BJ)": -60.2, "r²SCAN-D4": -62.1, "range": "4.3 kJ/mol, 7% of their mean size", "signs": "agree"}, "entropy_at_298_K_J_mol_K": -136.5, "parting": ["Ta–F 1.94 Å, order 0.89", "H–N 1.02 Å, order 0.96"], "forming": ["Ta–N 2.37 Å, order 0.36", "H–F 2.35 Å, order 0.00"], "charge_on_the_first_reactants_atoms_e": -0.26}]}], "rates": {"no_saddle": "The methods enter only by the reaction's free energy, so their agreement says nothing of the rate's error.", "°C": [100, 200, 300, 400], "log10_rate_constant_cm3_per_molecule_and_s": {"ωB97M-V": [-25.0, -21.7, -19.5, -18.0], "PW6B95-D3(BJ)": [-24.3, -21.1, -19.0, -17.5], "PBE0-D3(BJ)": [-23.8, -20.7, -18.7, -17.3], "r²SCAN-D4": [-25.1, -21.8, -19.6, -18.0], "CCSD(T)": [-23.8, -20.7, -18.7, -17.3], "range": [1.3, 1.1, 0.9, 0.7]}, "ωB97M-V_log10_chance_per_collision": [-15.8, -12.5, -10.3, -8.8], "ωB97M-V_limited_at_300_°C_by": "the products' parting, so this is only a ceiling, and the need to line up can make the real rate far lower"}, "run_times": ["search over shapes, conformers and spins, with the learned potential OrbMol-v2, 4 runs (2 to 14 atoms): 12 to 39 s each on 4 vCPUs (AMD EPYC, Intel Xeon).", "ωB97X-D3(BJ) relaxations and vibrations, and single points in four functionals, in PySCF, 2 runs (12 to 14 atoms): 679 to 1,243 s each on 8 vCPUs (AMD EPYC).", "ωB97X-D3(BJ) relaxations and vibrations, and single points in four functionals, in PySCF, 2 runs (2 to 4 atoms): 10 to 16 s each on 4 vCPUs (AMD EPYC).", "search for a reaction's path, with the learned potential OrbMol-v2, 2 runs (16 atoms): 583 to 791 s each on 16 vCPUs (AMD EPYC).", "ωB97X-D3(BJ) saddle search and vibrations, and single points in four functionals, in PySCF (16 atoms): 1,030 s on 8 vCPUs (AMD EPYC).", "ωB97X-D3(BJ) relaxation of a complex, its vibrations, and single points in four functionals, in PySCF, 2 runs (16 atoms): 1,440 to 1,789 s each on 8 vCPUs (AMD EPYC).", "CCSD(T) in a triple-zeta basis, and MP2 in that and a quadruple-zeta one, in PySCF (16 atoms): 1,815 s on 32 vCPUs (AMD EPYC).", "ωB97X-D3(BJ) single points along a path, in PySCF (16 atoms): 277 s on 8 vCPUs (AMD EPYC).", "CCSD(T) in a triple-zeta basis, and MP2 in that and a quadruple-zeta one, in PySCF, 2 runs (12 to 14 atoms): 1,718 to 2,105 s each on 16 vCPUs (AMD EPYC, Intel Xeon).", "CCSD(T) in a triple-zeta basis, and MP2 in that and a quadruple-zeta one, in PySCF, 2 runs (2 to 4 atoms): 4 to 8 s each on 4 vCPUs (AMD EPYC)."]}